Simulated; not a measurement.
{"material": "P4₂/mnm ZnSb₂O₆(101) on Pnma Sr₂Si(100)", "family": "junctions of semiconductors and insulators", "design": {"substrate": "Sr2Si", "film": "ZnSb2O6", "fit": 1}, "method": "One abrupt interface between two stoichiometric slabs in vacuum, at 0 K, with the film strained to the substrate. Indices are on the axes of each space group's standard setting. Each crystal was relaxed beforehand in r²SCAN+rVV10 in VASP. The learned potential PET-MAD ranked its faces and endings, and with D3 chose the arrangement, and but for magnetic metals and some other magnets set the film's thinning and inner displacements and each slab's far face, which DFT holds as they are. r²SCAN+rVV10 in our DFT code (PAW, 480 eV, dipole correction) relaxed up to 6 Å on each side of the interface, and the same atoms of each slab alone, for up to three pairs of endings. The values are those of the pair with the highest work of separation less the cost of its two cuts, which is the potential's less what the bare slabs gain in DFT. Band edges are those of the unstrained bulk crystals in HSE06, plus any spin–orbit shift from r²SCAN in VASP, lined up by the atoms' potentials in each slab's middle, and followed to the interface along any field there.", "check_against_measurements": {"summary": "The valence offsets were compared with published measurements on 103 pairs, whatever face was measured, and the conduction offsets on 40, many of them derived from measured gaps. They were 0.91 and 0.93 eV off (root mean square). Half of the valence offsets were within 0.38 eV, but 19 missed by over 1 eV, and the worst by 3.9 eV. Sorted afterwards, those with a face that is said to be made neutral by a partly filled plane, or with a warning of a field, did no better than predicting no change, and those with a gap of over 6 eV were about 1.2 eV off. The work and the dipole are unchecked. About a fifth of the library was added after this comparison: most of its magnets, ordered alloys and semimetals, every crystal of over 24 atoms, and those with Pr, Nd or a noble gas.", "properties": {"valence offset": {"bar": "missed, with a mean error in a change of 0.92 eV, against a bar of 0.35 and 1.76 for predicting no change", "least_change_taken_as_resolved": "0.95 eV"}, "conduction offset": {"bar": "missed, with a mean error in a change of 0.70 eV, against a bar of 0.35 and 1.42 for predicting no change", "least_change_taken_as_resolved": "0.95 eV"}}}, "warnings": ["Nothing tests how far the two crystals would react in time, or whether this interface could be grown. Other faces, endings or oxygen contents can give very different values."], "caution": "Some of these results are doubtful; see the notes after them.", "substrate": {"formula": "Sr2Si", "space_group": "Pnma", "lattice_lengths_A": [8.091, 5.12, 9.56], "face": "(100)", "cells_in_the_ending": 1, "outer_planes_before_relaxing": "Sr, Sr at 1.1 Å, Si₂ at 1.9 Å, Sr at 2.7 Å", "on_the_relaxed_bare_face": "each element's outermost atom lies at a depth of 0.0 Å for Sr and 1.2 Å for Si", "hse06_gap_eV": 0.79, "r2scan_rvv10_gap_without_spin_orbit_coupling_eV": 0.59, "spin_orbit_coupling_included": true, "bare_ionisation_energy_eV": 2.44, "bare_electron_affinity_eV": 1.65}, "film": {"formula": "ZnSb2O6", "space_group": "P4_2/mnm", "lattice_lengths_A": [4.668, 4.668, 9.299], "face": "(101)", "cells_in_the_ending": 1, "outer_planes_before_relaxing": "ZnO₂, Sb₂O₄ at 1.5 Å, Sb₂O₄ at 2.9 Å (the cut goes through a plane of Zn₂O₄, and leaves it partly filled, with ZnO₂)", "on_the_relaxed_bare_face": "each element's outermost atom lies at a depth of 0.0 Å for O, 0.4 Å for Zn and 1.6 Å for Sb", "note": "The lattice lengths are the unstrained crystal's, and the bare levels the strained film's.", "hse06_gap_eV": 2.81, "r2scan_rvv10_gap_without_spin_orbit_coupling_eV": 1.65, "spin_orbit_coupling_included": true, "bare_ionisation_energy_eV": 9.06, "bare_electron_affinity_eV": 6.25}, "fit": "2 cells of ZnSb₂O₆(101) on 2 of Sr₂Si(100), with [010] along [001], in 97.9 Å² and 252 atoms; the film is strained by +2.4% and −1.6% in the plane and −0.5% along its normal", "values": {"valence_offset_eV": -2.97, "conduction_offset_eV": -0.95, "work_of_separation_J_per_m2": 2.88, "shortest_distance_across_A": 2.37, "interface_dipole_eV": 3.65, "alignment": "a broken gap (type III), with the lower conduction edge in ZnSb₂O₆ and the higher valence edge in Sr₂Si"}, "standard_errors": {"valence_offset_eV": 0.2, "conduction_offset_eV": 0.2, "interface_dipole_eV": 0.2}, "definitions": {"valence_offset_eV": "The film's valence edge less the substrate's.", "conduction_offset_eV": "The film's conduction edge less the substrate's.", "work_of_separation_J_per_m2": "The energy to part the interface into two relaxed slabs, with the film still strained.", "shortest_distance_across_A": "The shortest distance between an atom of the substrate and one of the film.", "interface_dipole_eV": "How far joining raises the film's levels against the substrate's, from where a common vacuum level puts them.", "standard_errors": "Rough allowances for tied endings, a field in a slab, charge in r²SCAN's bands or a semimetal's gap on the k-mesh. They aren't statistical, and leave out the method's own error."}, "search": ["the learned potential PET-MAD, with D3's dispersion, relaxed 32 placings, and has a work of separation of 3.03 J/m² for this one", "Sr₂Si ends, before relaxing and in one cell of its face, in Sr, Sr at 1.1 Å, Si₂ at 1.9 Å, Sr at 2.7 Å", "ZnSb₂O₆ ends, before relaxing and in one cell of its face, in ZnO₂, Sb₂O₄ at 1.5 Å, Sb₂O₄ at 2.9 Å (the cut goes through a plane of Zn₂O₄, and leaves it partly filled, with ZnO₂)"], "other_endings": [], "bonding": "shortest distance across 2.37 Å (O–Sr, the film's atom first); contacts within 1.17 times their covalent radii and 0.7 Å of both atoms' shortest: O–Sr 18.4 per nm² at 2.37–2.83 Å, Sb–Si 1.0 per nm² at 2.57 Å", "structure": {"cell_A": [[0.0, 9.56, 0.0], [-10.241, 0.0, 0.0], [0.0, 0.0, 60.48]], "symbols": "Sr Sr Si Si Sr Sr Sr Sr Si Si Sr Sr Sr Sr Si Si Sr Sr Sr Sr Si Si Sr Sr Sr Sr Si Si Sr Sr Sr Sr Si Si Sr Sr Sr Sr Si Si Sr Sr Sr Sr Si Si Sr Sr Sr Sr Si Si Sr Sr Sr Sr Si Si Sr Sr Sr Sr Si Si Sr Sr Sr Sr Si Si Sr Sr O Zn O O O Sb Sb O O O O Sb Sb O O O O Zn Zn O O O O Sb Sb O O O O Sb Sb O O O O Zn Zn O O O O Sb Sb O O O O Sb Sb O O O O Zn Zn O O O O Sb Sb O O O O Sb Sb O O O O Zn Zn O O O O Sb Sb O O O O Sb Sb O O O Zn O O Zn O O O Sb Sb O O O O Sb Sb O O O O Zn Zn O O O O Sb Sb O O O O Sb Sb O O O O Zn Zn O O O O Sb Sb O O O O Sb Sb O O O O Zn Zn O O O O Sb Sb O O O O Sb Sb O O O O Zn Zn O O O O Sb Sb O O O O Sb Sb O O O Zn O", "substrate_atoms": 72, "positions_from_the_learned_potential_A": [[-3.84, 7.68, 7.74], [-3.84, 3.75, 8.23], [-1.28, 5.83, 9.0], [-3.84, 0.95, 9.42], [-1.28, 8.96, 10.08], [-1.27, 3.1, 11.06], [-3.83, 6.44, 11.4], [-3.84, 0.73, 12.57], [-1.28, 8.58, 13.28], [-3.84, 3.8, 13.34], [-1.28, 5.52, 14.1], [-1.28, 1.68, 15.18], [-3.84, 7.88, 15.49], [-3.84, 4.04, 16.56], [-1.28, 5.76, 17.33], [-3.84, 0.98, 17.38], [-1.28, 8.82, 18.15], [-1.28, 3.1, 19.22], [-3.84, 6.46, 19.53], [-3.84, 0.74, 20.61], [-1.28, 8.58, 21.37], [-3.84, 3.8, 21.43], [-1.28, 5.52, 22.19], [-1.28, 1.68, 23.27], [-3.84, 7.88, 23.58], [-3.84, 4.04, 24.65], [-1.28, 5.76, 25.42], [-3.84, 0.98, 25.47], [-1.3, 8.84, 26.03], [-0.9, 3.18, 27.22], [-4.34, 5.06, 28.98], [-3.63, 9.04, 28.93], [-1.7, 6.4, 27.85], [-3.72, 2.13, 27.54], [-1.36, 3.8, 31.05], [-1.05, 7.65, 31.23], [-8.96, 7.68, 7.74], [-8.96, 3.75, 8.23], [-6.4, 5.83, 9.0], [-8.96, 0.95, 9.42], [-6.4, 8.96, 10.08], [-6.39, 3.1, 11.06], [-8.95, 6.44, 11.4], [-8.96, 0.73, 12.57], [-6.4, 8.58, 13.28], [-8.96, 3.8, 13.34], [-6.4, 5.52, 14.1], [-6.4, 1.68, 15.18], [-8.96, 7.88, 15.49], [-8.96, 4.04, 16.56], [-6.4, 5.76, 17.33], [-8.96, 0.98, 17.38], [-6.4, 8.82, 18.15], [-6.4, 3.1, 19.22], [-8.96, 6.46, 19.53], [-8.96, 0.74, 20.61], [-6.4, 8.58, 21.37], [-8.96, 3.8, 21.43], [-6.4, 5.52, 22.19], [-6.4, 1.68, 23.27], [-8.96, 7.88, 23.58], [-8.96, 4.04, 24.65], [-6.4, 5.76, 25.42], [-8.96, 0.98, 25.47], [-6.27, 8.64, 26.37], [-6.69, 2.74, 27.03], [-8.72, 6.11, 27.72], [-9.36, 0.3, 28.97], [-6.5, 7.86, 29.41], [-8.71, 3.26, 29.14], [-7.42, 5.23, 31.12], [-6.92, 1.2, 31.05], [-8.91, 3.39, 52.74], [-7.09, 7.51, 52.31], [-5.47, 6.54, 52.55], [-6.54, 4.35, 51.19], [-1.4, 3.71, 51.4], [-9.84, 7.75, 51.16], [-4.82, 5.47, 51.11], [-3.04, 6.2, 51.05], [-8.25, 6.56, 50.93], [-9.26, 4.29, 49.86], [-4.15, 3.82, 50.18], [-2.4, 7.67, 49.9], [-7.54, 5.22, 49.7], [-5.79, 6.18, 49.57], [-0.62, 6.74, 49.75], [-6.94, 3.78, 48.51], [-1.88, 4.34, 48.57], [-5.09, 7.67, 48.37], [-0.06, 5.3, 48.4], [-3.29, 6.76, 48.32], [-8.44, 6.17, 48.21], [-4.54, 4.42, 47.17], [-9.66, 3.75, 47.15], [-7.87, 7.66, 47.03], [-2.75, 5.27, 47.03], [-1.03, 6.19, 46.82], [-6.13, 6.75, 46.82], [-7.24, 4.35, 45.84], [-2.13, 3.79, 45.84], [-0.39, 7.66, 45.63], [-5.51, 5.27, 45.63], [-3.72, 6.14, 45.52], [-8.84, 6.79, 45.52], [-4.94, 3.81, 44.39], [-10.05, 4.36, 44.4], [-3.1, 7.66, 44.26], [-8.22, 5.27, 44.26], [-1.26, 6.74, 44.12], [-6.39, 6.19, 44.11], [-2.48, 4.4, 42.99], [-7.6, 3.75, 42.99], [-5.81, 7.66, 42.88], [-0.69, 5.27, 42.88], [-9.21, 6.19, 42.68], [-4.07, 6.75, 42.67], [-5.18, 4.35, 41.69], [-0.07, 3.79, 41.69], [-8.57, 7.66, 41.48], [-3.45, 5.27, 41.48], [-1.66, 6.14, 41.37], [-6.78, 6.79, 41.37], [-2.88, 3.81, 40.24], [-7.99, 4.36, 40.25], [-1.04, 7.66, 40.11], [-6.16, 5.27, 40.11], [-9.44, 6.74, 39.97], [-4.33, 6.19, 39.96], [-0.42, 4.4, 38.84], [-5.54, 3.75, 38.84], [-3.75, 7.66, 38.73], [-8.87, 5.27, 38.74], [-7.15, 6.19, 38.53], [-2.01, 6.75, 38.52], [-3.11, 4.35, 37.54], [-8.25, 3.79, 37.54], [-6.5, 7.65, 37.34], [-1.39, 5.27, 37.37], [-9.85, 6.12, 37.2], [-4.71, 6.81, 37.21], [-0.84, 3.86, 36.01], [-5.92, 4.24, 36.04], [-9.24, 7.72, 36.07], [-4.16, 5.25, 36.03], [-7.4, 6.69, 35.87], [-2.32, 6.17, 35.84], [-8.54, 4.32, 34.69], [-3.5, 3.84, 34.28], [-1.83, 7.67, 34.68], [-6.74, 5.3, 34.6], [-5.03, 6.16, 34.43], [-10.23, 6.86, 34.54], [-0.85, 4.15, 33.33], [-6.19, 4.12, 33.04], [-5.25, 7.83, 31.68], [-9.63, 5.41, 33.5], [-7.83, 6.26, 33.22], [-2.19, 6.66, 33.04], [-3.76, 4.53, 31.38], [-3.88, 5.8, 32.92], [-9.87, 5.68, 31.6], [-8.91, 8.17, 52.74], [-7.09, 2.73, 52.31], [-5.47, 1.76, 52.55], [-6.54, 9.13, 51.19], [-1.4, 8.49, 51.4], [-9.84, 2.97, 51.16], [-4.82, 0.69, 51.11], [-3.04, 1.42, 51.05], [-8.25, 1.78, 50.93], [-9.26, 9.07, 49.86], [-4.15, 8.6, 50.18], [-2.4, 2.89, 49.9], [-7.54, 0.44, 49.7], [-5.79, 1.4, 49.57], [-0.62, 1.96, 49.75], [-6.94, 8.56, 48.51], [-1.88, 9.12, 48.57], [-5.09, 2.89, 48.37], [-0.06, 0.52, 48.4], [-3.29, 1.98, 48.32], [-8.44, 1.39, 48.21], [-4.54, 9.2, 47.17], [-9.66, 8.53, 47.15], [-7.87, 2.88, 47.03], [-2.75, 0.49, 47.03], [-1.03, 1.41, 46.82], [-6.13, 1.97, 46.82], [-7.24, 9.13, 45.84], [-2.13, 8.57, 45.84], [-0.39, 2.88, 45.63], [-5.51, 0.49, 45.63], [-3.72, 1.36, 45.52], [-8.84, 2.01, 45.52], [-4.94, 8.59, 44.39], [-10.05, 9.14, 44.4], [-3.1, 2.88, 44.26], [-8.22, 0.49, 44.26], [-1.26, 1.96, 44.12], [-6.39, 1.41, 44.11], [-2.48, 9.18, 42.99], [-7.6, 8.53, 42.99], [-5.81, 2.88, 42.88], [-0.69, 0.49, 42.88], [-9.21, 1.41, 42.68], [-4.07, 1.97, 42.67], [-5.18, 9.13, 41.69], [-0.07, 8.57, 41.69], [-8.57, 2.88, 41.48], [-3.45, 0.49, 41.48], [-1.66, 1.36, 41.37], [-6.78, 2.01, 41.37], [-2.88, 8.59, 40.24], [-7.99, 9.14, 40.25], [-1.04, 2.88, 40.11], [-6.16, 0.49, 40.11], [-9.44, 1.96, 39.97], [-4.33, 1.41, 39.96], [-0.42, 9.18, 38.84], [-5.54, 8.53, 38.84], [-3.75, 2.88, 38.73], [-8.87, 0.49, 38.74], [-7.15, 1.41, 38.53], [-2.01, 1.97, 38.52], [-3.11, 9.13, 37.54], [-8.25, 8.57, 37.54], [-6.51, 2.86, 37.35], [-1.4, 0.51, 37.36], [-9.85, 1.35, 37.2], [-4.72, 2.0, 37.21], [-0.82, 8.66, 36.06], [-5.94, 9.06, 35.96], [-9.25, 2.88, 36.02], [-4.15, 0.46, 35.99], [-7.41, 1.91, 35.84], [-2.33, 1.46, 35.81], [-8.49, 9.06, 34.55], [-3.41, 8.74, 34.55], [-1.78, 2.88, 34.56], [-6.75, 0.57, 34.52], [-5.05, 1.52, 34.35], [-0.03, 1.89, 34.43], [-1.01, 9.01, 33.29], [-6.19, 9.2, 32.78], [-4.58, 2.92, 32.76], [-9.57, 0.5, 33.29], [-7.9, 1.59, 33.17], [-2.35, 2.03, 32.82], [-3.51, 8.92, 31.29], [-3.03, 0.23, 32.98], [-9.49, 0.12, 31.38]], "relaxed_positions_A": [[-3.84, 7.68, 7.74], [-3.84, 3.75, 8.23], [-1.28, 5.83, 9.0], [-3.84, 0.95, 9.42], [-1.28, 8.96, 10.08], [-1.27, 3.1, 11.06], [-3.83, 6.44, 11.4], [-3.84, 0.73, 12.57], [-1.28, 8.58, 13.28], [-3.84, 3.8, 13.34], [-1.28, 5.52, 14.1], [-1.28, 1.68, 15.18], [-3.84, 7.88, 15.49], [-3.84, 4.04, 16.56], [-1.28, 5.76, 17.33], [-3.84, 0.98, 17.38], [-1.28, 8.82, 18.15], [-1.28, 3.1, 19.22], [-3.84, 6.46, 19.53], [-3.84, 0.74, 20.61], [-1.28, 8.58, 21.37], [-3.84, 3.8, 21.43], [-1.28, 5.52, 22.19], [-1.28, 1.68, 23.27], [-3.84, 7.88, 23.58], [-3.84, 4.04, 24.65], [-1.28, 5.76, 25.42], [-3.84, 0.98, 25.47], [-1.31, 8.81, 26.04], [-0.89, 3.19, 27.22], [-4.34, 5.07, 28.92], [-3.64, 9.06, 28.92], [-1.66, 6.46, 27.99], [-3.7, 2.18, 27.59], [-1.34, 3.77, 31.01], [-1.02, 7.63, 31.18], [-8.96, 7.68, 7.74], [-8.96, 3.75, 8.23], [-6.4, 5.83, 9.0], [-8.96, 0.95, 9.42], [-6.4, 8.96, 10.08], [-6.39, 3.1, 11.06], [-8.95, 6.44, 11.4], [-8.96, 0.73, 12.57], [-6.4, 8.58, 13.28], [-8.96, 3.8, 13.34], [-6.4, 5.52, 14.1], [-6.4, 1.68, 15.18], [-8.96, 7.88, 15.49], [-8.96, 4.04, 16.56], [-6.4, 5.76, 17.33], [-8.96, 0.98, 17.38], [-6.4, 8.82, 18.15], [-6.4, 3.1, 19.22], [-8.96, 6.46, 19.53], [-8.96, 0.74, 20.61], [-6.4, 8.58, 21.37], [-8.96, 3.8, 21.43], [-6.4, 5.52, 22.19], [-6.4, 1.68, 23.27], [-8.96, 7.88, 23.58], [-8.96, 4.04, 24.65], [-6.4, 5.76, 25.42], [-8.96, 0.98, 25.47], [-6.3, 8.67, 26.34], [-6.64, 2.74, 27.01], [-8.74, 6.11, 27.72], [-9.38, 0.28, 28.91], [-6.53, 7.88, 29.4], [-8.69, 3.24, 29.15], [-7.41, 5.23, 31.11], [-6.93, 1.21, 31.01], [-8.9, 3.39, 52.74], [-7.09, 7.5, 52.3], [-5.46, 6.53, 52.54], [-6.54, 4.35, 51.19], [-1.39, 3.71, 51.4], [-9.84, 7.75, 51.15], [-4.82, 5.46, 51.11], [-3.04, 6.19, 51.05], [-8.24, 6.55, 50.92], [-9.25, 4.29, 49.85], [-4.15, 3.81, 50.17], [-2.4, 7.67, 49.89], [-7.53, 5.22, 49.69], [-5.79, 6.18, 49.56], [-0.62, 6.74, 49.74], [-6.94, 3.77, 48.5], [-1.88, 4.34, 48.57], [-5.08, 7.67, 48.37], [-0.06, 5.29, 48.39], [-3.28, 6.75, 48.32], [-8.44, 6.16, 48.21], [-4.54, 4.42, 47.16], [-9.66, 3.75, 47.14], [-7.87, 7.66, 47.02], [-2.75, 5.27, 47.02], [-1.02, 6.19, 46.82], [-6.13, 6.75, 46.81], [-7.23, 4.35, 45.83], [-2.12, 3.79, 45.83], [-0.39, 7.66, 45.62], [-5.5, 5.27, 45.62], [-3.71, 6.14, 45.51], [-8.84, 6.79, 45.51], [-4.93, 3.81, 44.38], [-10.05, 4.36, 44.4], [-3.1, 7.66, 44.25], [-8.22, 5.27, 44.25], [-1.26, 6.74, 44.11], [-6.39, 6.18, 44.1], [-2.48, 4.4, 42.99], [-7.59, 3.75, 42.98], [-5.81, 7.66, 42.87], [-0.69, 5.27, 42.88], [-9.2, 6.19, 42.67], [-4.07, 6.75, 42.66], [-5.17, 4.35, 41.68], [-0.06, 3.79, 41.68], [-8.57, 7.66, 41.47], [-3.44, 5.27, 41.47], [-1.65, 6.14, 41.36], [-6.78, 6.79, 41.36], [-2.87, 3.81, 40.24], [-7.99, 4.36, 40.25], [-1.04, 7.66, 40.1], [-6.16, 5.27, 40.1], [-9.44, 6.74, 39.96], [-4.33, 6.18, 39.95], [-0.42, 4.4, 38.84], [-5.53, 3.75, 38.84], [-3.75, 7.66, 38.73], [-8.87, 5.27, 38.73], [-7.14, 6.19, 38.52], [-2.01, 6.75, 38.52], [-3.11, 4.35, 37.53], [-8.24, 3.79, 37.53], [-6.5, 7.65, 37.32], [-1.39, 5.27, 37.34], [-9.84, 6.13, 37.21], [-4.71, 6.79, 37.22], [-0.85, 3.86, 36.01], [-5.92, 4.24, 36.04], [-9.22, 7.73, 36.02], [-4.15, 5.24, 36.0], [-7.39, 6.68, 35.86], [-2.32, 6.19, 35.84], [-8.54, 4.31, 34.69], [-3.51, 3.83, 34.3], [-1.81, 7.67, 34.65], [-6.74, 5.29, 34.59], [-5.03, 6.16, 34.43], [-10.23, 6.82, 34.54], [-0.87, 4.15, 33.32], [-6.19, 4.11, 33.06], [-5.29, 7.83, 31.65], [-9.63, 5.38, 33.48], [-7.83, 6.24, 33.22], [-2.19, 6.68, 33.02], [-3.79, 4.48, 31.45], [-3.88, 5.81, 32.92], [-9.86, 5.64, 31.58], [-8.9, 8.17, 52.74], [-7.09, 2.72, 52.3], [-5.46, 1.75, 52.54], [-6.54, 9.13, 51.19], [-1.39, 8.49, 51.4], [-9.84, 2.97, 51.15], [-4.82, 0.68, 51.11], [-3.04, 1.41, 51.05], [-8.24, 1.77, 50.92], [-9.25, 9.07, 49.85], [-4.15, 8.59, 50.17], [-2.4, 2.89, 49.89], [-7.53, 0.44, 49.69], [-5.79, 1.4, 49.56], [-0.62, 1.96, 49.74], [-6.94, 8.55, 48.5], [-1.88, 9.12, 48.57], [-5.08, 2.89, 48.37], [-0.06, 0.51, 48.39], [-3.28, 1.97, 48.32], [-8.44, 1.38, 48.21], [-4.54, 9.2, 47.16], [-9.66, 8.53, 47.14], [-7.87, 2.88, 47.02], [-2.75, 0.49, 47.02], [-1.02, 1.41, 46.82], [-6.13, 1.97, 46.81], [-7.23, 9.13, 45.83], [-2.12, 8.57, 45.83], [-0.39, 2.88, 45.62], [-5.5, 0.49, 45.62], [-3.71, 1.36, 45.51], [-8.84, 2.01, 45.51], [-4.93, 8.59, 44.38], [-10.05, 9.14, 44.4], [-3.1, 2.88, 44.25], [-8.22, 0.49, 44.25], [-1.26, 1.96, 44.11], [-6.39, 1.4, 44.1], [-2.48, 9.18, 42.99], [-7.59, 8.53, 42.98], [-5.81, 2.88, 42.87], [-0.69, 0.49, 42.88], [-9.2, 1.41, 42.67], [-4.07, 1.97, 42.66], [-5.17, 9.13, 41.68], [-0.06, 8.57, 41.68], [-8.57, 2.88, 41.47], [-3.44, 0.49, 41.47], [-1.65, 1.36, 41.36], [-6.78, 2.01, 41.36], [-2.87, 8.59, 40.24], [-7.99, 9.14, 40.25], [-1.04, 2.88, 40.1], [-6.16, 0.49, 40.1], [-9.44, 1.96, 39.96], [-4.33, 1.4, 39.95], [-0.42, 9.18, 38.84], [-5.53, 8.53, 38.84], [-3.75, 2.88, 38.73], [-8.87, 0.49, 38.73], [-7.14, 1.41, 38.52], [-2.01, 1.97, 38.52], [-3.11, 9.13, 37.53], [-8.24, 8.57, 37.53], [-6.51, 2.86, 37.33], [-1.4, 0.51, 37.34], [-9.85, 1.36, 37.21], [-4.72, 1.99, 37.22], [-0.82, 8.66, 36.06], [-5.94, 9.05, 35.96], [-9.24, 2.87, 35.98], [-4.14, 0.46, 35.96], [-7.41, 1.9, 35.85], [-2.32, 1.48, 35.82], [-8.49, 9.07, 34.53], [-3.39, 8.74, 34.54], [-1.77, 2.87, 34.55], [-6.74, 0.57, 34.5], [-5.05, 1.54, 34.38], [-0.03, 1.88, 34.41], [-0.99, 9.01, 33.27], [-6.16, 9.22, 32.78], [-4.56, 2.93, 32.74], [-9.57, 0.51, 33.25], [-7.89, 1.59, 33.16], [-2.38, 2.02, 32.83], [-3.55, 8.9, 31.28], [-3.01, 0.2, 32.94], [-9.47, 0.11, 31.36]], "largest_force_eV_per_A": 0.03}, "notes_on_the_results": {"warnings": ["The slab of ZnSb₂O₆ carries a field, by which its levels are put 0.22 eV lower at the interface than in its middle. The values are less sure for that.", "ZnSb₂O₆'s bare levels, and so the dipole, are those of its partly filled plane, and may be far from a real surface's. So may the line-up, where the crystals hardly bond.", "In r²SCAN's narrower gaps the two crystals' bands overlap, so charge that passes between them may make the offsets too small.", "The joined cell has rearranged, moving an atom of Sr in Sr₂Si by 3.6 Å and an atom of Zn in ZnSb₂O₆ by 2.2 Å, and another search could end elsewhere.", "The crystals have begun to react or mix, and the values include that. These atoms have lost at least half of their shortest bonds to their own crystal, and are bonded to the other: 1 Sb of ZnSb₂O₆ (from O to Si) and 2 O of ZnSb₂O₆ (from Zn to Sr)."]}, "run_times": ["structure search with the learned potential PET-MAD and D3 (252 atoms): 1,480 s on 16 vCPUs (AMD EPYC).", "r²SCAN+rVV10 potentials and edges of a bulk crystal in our DFT code, 2 runs (12 to 18 atoms): 6 to 7 s each on 16 vCPUs (AMD EPYC).", "HSE06 band edges of a bulk crystal in our DFT code, 2 runs (12 to 18 atoms): 8 to 10 s each on 16 vCPUs (AMD EPYC).", "r²SCAN+rVV10 relaxation of a slab in our DFT code, 3 runs (72 to 252 atoms): 73 to 929 s each on 16 vCPUs (AMD EPYC).", "r²SCAN+rVV10 single point of a slab in our DFT code, 3 runs (72 to 252 atoms): 25 to 237 s each on 16 vCPUs (AMD EPYC)."]}